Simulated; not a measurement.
{"material": "P2₁/m HfS₃(001) on R-3c IrF₃(10-14)", "family": "junctions of semiconductors and insulators", "design": {"substrate": "IrF3", "film": "HfS3", "fit": 1}, "method": "One abrupt interface between two stoichiometric slabs in vacuum, at 0 K, with the film strained to the substrate. Indices are on the axes of each space group's standard setting. Each crystal was relaxed beforehand in r²SCAN+rVV10 in VASP. The learned potential PET-MAD ranked its faces and endings, and with D3 chose the arrangement, and but for magnetic metals and some other magnets set the film's thinning and inner displacements and each slab's far face, which DFT holds as they are. r²SCAN+rVV10 in our DFT code (PAW, 480 eV, dipole correction) relaxed up to 6 Å on each side of the interface, and the same atoms of each slab alone, for up to three pairs of endings. The values are those of the pair with the highest work of separation less the cost of its two cuts, which is the potential's less what the bare slabs gain in DFT. Band edges are those of the unstrained bulk crystals in HSE06, plus any spin–orbit shift from r²SCAN in VASP, lined up by the atoms' potentials in each slab's middle, and followed to the interface along any field there.", "check_against_measurements": {"summary": "The valence offsets were compared with published measurements on 103 pairs, whatever face was measured, and the conduction offsets on 40, many of them derived from measured gaps. They were 0.91 and 0.93 eV off (root mean square). Half of the valence offsets were within 0.38 eV, but 19 missed by over 1 eV, and the worst by 3.9 eV. Sorted afterwards, those with a face that is said to be made neutral by a partly filled plane, or with a warning of a field, did no better than predicting no change, and those with a gap of over 6 eV were about 1.2 eV off. The work and the dipole are unchecked. About a fifth of the library was added after this comparison: most of its magnets, ordered alloys and semimetals, every crystal of over 24 atoms, and those with Pr, Nd or a noble gas.", "properties": {"valence offset": {"bar": "missed, with a mean error in a change of 0.92 eV, against a bar of 0.35 and 1.76 for predicting no change", "least_change_taken_as_resolved": "0.95 eV"}, "conduction offset": {"bar": "missed, with a mean error in a change of 0.70 eV, against a bar of 0.35 and 1.42 for predicting no change", "least_change_taken_as_resolved": "0.95 eV"}}}, "known_limit": "Our DFT code often warns that a k-mesh, which is shifted off Γ, lacks the crystal's symmetry. For 107 bulk crystals with that warning, the HSE06 gaps were within 0.1 eV of VASP's. Its effect on the slabs is untested.", "warnings": ["Nothing tests how far the two crystals would react in time, or whether this interface could be grown. Other faces, endings or oxygen contents can give very different values."], "caution": "Some of these results are doubtful; see the notes after them.", "substrate": {"formula": "IrF3", "space_group": "R-3c", "lattice_lengths_A": [4.888, 4.888, 13.604], "face": "(10-14)", "cells_in_the_ending": 1, "outer_planes_before_relaxing": "F₂, Ir₂F₂ at 0.9 Å, F₂ at 1.7 Å, F₂ at 2.7 Å", "on_the_relaxed_bare_face": "each element's outermost atom lies at a depth of 0.0 Å for F and 1.2 Å for Ir", "hse06_gap_eV": 3.23, "r2scan_rvv10_gap_without_spin_orbit_coupling_eV": 1.74, "spin_orbit_coupling_included": true, "bare_ionisation_energy_eV": 7.97, "bare_electron_affinity_eV": 4.74}, "film": {"formula": "HfS3", "space_group": "P2_1/m", "lattice_lengths_A": [5.096, 3.591, 8.996], "face": "(001)", "cells_in_the_ending": 1, "outer_planes_before_relaxing": "S₂, Hf at 1.6 Å, S at 2.5 Å", "on_the_relaxed_bare_face": "each element's outermost atom lies at a depth of 0.0 Å for S and 1.6 Å for Hf", "note": "The lattice lengths are the unstrained crystal's, and the bare levels the strained film's.", "hse06_gap_eV": 1.94, "r2scan_rvv10_gap_without_spin_orbit_coupling_eV": 1.41, "spin_orbit_coupling_included": true, "bare_ionisation_energy_eV": 6.52, "bare_electron_affinity_eV": 4.58}, "fit": "2 cells of HfS₃(001) on 1 of IrF₃(10-14), with [100] along [1-210], in 35.4 Å² and 104 atoms; the film is strained by +0.8% and −4.1% in the plane and +0.7% along its normal", "values": {"valence_offset_eV": -0.88, "conduction_offset_eV": -2.17, "work_of_separation_J_per_m2": 1.58, "shortest_distance_across_A": 2.2, "interface_dipole_eV": -2.33, "alignment": "staggered (type II), with the lower conduction edge in HfS₃ and the higher valence edge in IrF₃"}, "standard_errors": {}, "definitions": {"valence_offset_eV": "The film's valence edge less the substrate's.", "conduction_offset_eV": "The film's conduction edge less the substrate's.", "work_of_separation_J_per_m2": "The energy to part the interface into two relaxed slabs, with the film still strained.", "shortest_distance_across_A": "The shortest distance between an atom of the substrate and one of the film.", "interface_dipole_eV": "How far joining raises the film's levels against the substrate's, from where a common vacuum level puts them."}, "search": ["the learned potential PET-MAD, with D3's dispersion, relaxed 32 placings of 3 pairs of endings, and has a work of separation of 1.64 J/m² for this one", "IrF₃ ends, before relaxing and in one cell of its face, in F₂, Ir₂F₂ at 0.9 Å, F₂ at 1.7 Å, F₂ at 2.7 Å", "HfS₃ ends, before relaxing and in one cell of its face, in S₂, Hf at 1.6 Å, S at 2.5 Å"], "other_endings": ["in the same DFT with IrF₃ ending in F, F at 0.9 Å, Ir₂F₂ at 1.8 Å, F₂ at 2.7 Å (the cut goes through a plane of F₂, and leaves it partly filled, with F), which ranks 0.80 J/m² behind: valence offset −0.89 eV, conduction offset −2.18 eV, dipole −2.59 eV and work of separation 0.95 J/m², with a bare ionisation energy of 8.22 eV for IrF₃ and S–Ir nearest across (its joined cell's furthest atom, of S, moved 1.32 Å; less sure, for a field in a slab, states deep in a bare slab's gap and a rearranged joined cell)", "in the same DFT with IrF₃ ending in F₂, Ir₂F₂ at 1.8 Å, F₂ at 2.7 Å, which ranks 1.26 J/m² behind: valence offset −0.25 eV, conduction offset −1.54 eV, dipole −1.75 eV and work of separation 0.34 J/m², with a bare ionisation energy of 8.02 eV for IrF₃ and S–Ir nearest across (its joined cell's furthest atom, of F, moved 1.07 Å; less sure, for states deep in a bare slab's gap and a rearranged bare slab)"], "bonding": "shortest distance across 2.20 Å (S–Ir, the film's atom first); contacts within 1.17 times their covalent radii and 0.7 Å of both atoms' shortest: S–Ir 5.7 per nm² at 2.20–2.24 Å", "structure": {"cell_A": [[4.888, 0.0, 0.0], [0.0, 7.24, 0.0], [0.0, 0.0, 57.6]], "symbols": "F F Ir Ir F F F F F F Ir Ir F F F F F F Ir Ir F F F F F F Ir Ir F F F F F F Ir Ir F F F F F F Ir Ir F F F F F F Ir Ir F F F F S S Hf S S Hf S S S S Hf S S Hf S S S S Hf S S Hf S S S S Hf S S Hf S S S S Hf S S Hf S S S S Hf S S Hf S S", "substrate_atoms": 56, "positions_from_the_learned_potential_A": [[1.27, 2.89, 7.0], [3.62, 6.5, 6.99], [4.87, 5.77, 8.21], [0.01, 2.15, 8.21], [0.89, 0.33, 8.12], [4.0, 3.95, 8.12], [3.28, 1.28, 9.14], [1.6, 4.9, 9.15], [4.13, 6.01, 10.04], [0.76, 2.38, 10.04], [2.44, 1.65, 10.92], [2.45, 5.27, 10.92], [3.31, 3.45, 10.91], [1.58, 7.07, 10.9], [0.8, 4.52, 11.8], [4.08, 0.9, 11.8], [1.65, 2.02, 12.74], [3.23, 5.64, 12.74], [4.89, 4.9, 13.6], [4.89, 1.28, 13.6], [0.87, 6.71, 13.6], [4.02, 3.09, 13.6], [3.23, 0.54, 14.46], [1.65, 4.16, 14.46], [4.1, 5.32, 15.4], [0.79, 1.7, 15.4], [2.44, 0.96, 16.25], [2.44, 4.58, 16.25], [3.31, 2.77, 16.25], [1.58, 6.39, 16.25], [0.79, 3.84, 17.11], [4.1, 0.22, 17.11], [1.65, 1.38, 18.05], [3.23, 5.0, 18.05], [4.89, 4.26, 18.9], [4.89, 0.64, 18.9], [0.87, 6.07, 18.9], [4.02, 2.45, 18.9], [3.23, 7.14, 19.76], [1.65, 3.52, 19.76], [4.09, 4.65, 20.7], [0.8, 1.04, 20.7], [2.45, 0.27, 21.58], [2.44, 3.89, 21.56], [3.3, 2.08, 21.54], [1.6, 5.7, 21.58], [0.76, 3.17, 22.39], [4.17, 6.81, 22.35], [1.64, 0.68, 23.38], [3.24, 4.26, 23.37], [0.04, 3.54, 24.27], [4.83, 7.16, 24.26], [0.86, 5.36, 24.25], [4.02, 1.74, 24.17], [3.2, 6.3, 24.83], [1.64, 2.73, 25.03], [2.98, 6.01, 50.59], [0.17, 5.98, 50.61], [4.03, 0.56, 49.06], [1.59, 0.56, 48.1], [4.03, 5.99, 47.21], [1.58, 5.99, 46.25], [0.55, 0.58, 44.72], [2.61, 0.55, 44.71], [4.12, 6.02, 41.63], [1.31, 5.98, 41.64], [0.28, 0.57, 40.09], [2.72, 0.56, 39.13], [0.27, 6.0, 38.24], [2.72, 5.99, 37.28], [1.68, 0.58, 35.74], [3.74, 0.55, 35.73], [0.36, 6.02, 32.65], [2.44, 5.98, 32.66], [1.41, 0.57, 31.12], [3.86, 0.56, 30.14], [1.42, 6.0, 29.23], [3.9, 6.03, 28.27], [2.92, 0.66, 26.87], [0.11, 0.35, 26.48], [2.98, 2.38, 50.59], [0.17, 2.36, 50.61], [4.03, 4.18, 49.06], [1.59, 4.18, 48.1], [4.03, 2.37, 47.21], [1.58, 2.37, 46.25], [0.55, 4.2, 44.72], [2.61, 4.17, 44.71], [4.12, 2.4, 41.63], [1.31, 2.36, 41.64], [0.28, 4.19, 40.09], [2.72, 4.18, 39.13], [0.27, 2.38, 38.24], [2.72, 2.37, 37.28], [1.68, 4.2, 35.74], [3.74, 4.17, 35.73], [0.36, 2.4, 32.65], [2.44, 2.36, 32.66], [1.41, 4.19, 31.12], [3.86, 4.22, 30.16], [1.4, 2.36, 29.24], [3.85, 2.44, 28.34], [2.6, 4.29, 27.0], [4.54, 3.96, 26.42]], "relaxed_positions_A": [[1.27, 2.89, 7.0], [3.62, 6.5, 6.99], [4.87, 5.77, 8.21], [0.01, 2.15, 8.21], [0.89, 0.33, 8.12], [4.0, 3.95, 8.12], [3.28, 1.28, 9.14], [1.6, 4.9, 9.15], [4.13, 6.01, 10.04], [0.76, 2.38, 10.04], [2.44, 1.65, 10.92], [2.45, 5.27, 10.92], [3.31, 3.45, 10.91], [1.58, 7.07, 10.9], [0.8, 4.52, 11.8], [4.08, 0.9, 11.8], [1.65, 2.02, 12.74], [3.23, 5.64, 12.74], [4.89, 4.9, 13.6], [4.89, 1.28, 13.6], [0.87, 6.71, 13.6], [4.02, 3.09, 13.6], [3.23, 0.54, 14.46], [1.65, 4.16, 14.46], [4.1, 5.32, 15.4], [0.79, 1.7, 15.4], [2.44, 0.96, 16.25], [2.44, 4.58, 16.25], [3.31, 2.77, 16.25], [1.58, 6.39, 16.25], [0.79, 3.84, 17.11], [4.1, 0.22, 17.11], [1.65, 1.38, 18.05], [3.23, 5.0, 18.05], [4.89, 4.26, 18.9], [4.89, 0.64, 18.9], [0.87, 6.07, 18.9], [4.02, 2.45, 18.9], [3.23, 7.14, 19.76], [1.65, 3.52, 19.76], [4.1, 4.68, 20.7], [0.82, 1.04, 20.7], [2.47, 0.31, 21.57], [2.45, 3.92, 21.55], [3.32, 2.12, 21.54], [1.6, 5.74, 21.56], [0.76, 3.21, 22.37], [4.18, 6.85, 22.39], [1.68, 0.75, 23.37], [3.27, 4.36, 23.33], [0.05, 3.61, 24.23], [4.89, 7.23, 24.27], [0.9, 5.43, 24.19], [4.05, 1.81, 24.14], [3.3, 6.31, 24.87], [1.67, 2.77, 24.87], [2.8, 6.01, 50.46], [-0.01, 5.98, 50.47], [3.85, 0.56, 48.93], [1.4, 0.56, 47.96], [3.85, 5.99, 47.08], [1.4, 5.99, 46.12], [0.36, 0.58, 44.58], [2.43, 0.55, 44.57], [3.94, 6.02, 41.5], [1.12, 5.98, 41.51], [0.09, 0.57, 39.96], [2.54, 0.56, 38.99], [0.09, 6.0, 38.11], [2.53, 5.99, 37.14], [1.49, 0.58, 35.6], [3.56, 0.55, 35.59], [0.18, 6.02, 32.52], [2.25, 5.98, 32.53], [1.23, 0.57, 30.98], [3.68, 0.55, 30.0], [1.25, 5.99, 29.11], [3.73, 6.04, 28.06], [2.5, 0.64, 26.77], [0.36, 0.43, 26.44], [2.8, 2.39, 50.46], [-0.01, 2.36, 50.47], [3.85, 4.18, 48.93], [1.4, 4.18, 47.96], [3.85, 2.37, 47.08], [1.4, 2.37, 46.12], [0.36, 4.2, 44.58], [2.43, 4.17, 44.57], [3.94, 2.4, 41.5], [1.12, 2.36, 41.51], [0.09, 4.19, 39.96], [2.54, 4.18, 38.99], [0.09, 2.38, 38.11], [2.53, 2.37, 37.14], [1.49, 4.2, 35.6], [3.56, 4.17, 35.59], [0.18, 2.4, 32.52], [2.25, 2.36, 32.53], [1.23, 4.19, 30.98], [3.68, 4.22, 29.99], [1.19, 2.38, 29.13], [3.62, 2.4, 28.16], [2.42, 4.27, 26.86], [4.41, 4.01, 26.33]], "largest_force_eV_per_A": 0.016}, "notes_on_the_results": {"warnings": ["Alone, the slab of IrF₃ has states deep in its gap, as a face that isn't fully reconstructed does. Its bare levels, the dipole and the work may therefore be far from a real surface's, and so may the line-up where the crystals hardly bond."]}, "run_times": ["structure search with the learned potential PET-MAD and D3 (104 atoms): 229 s on 16 vCPUs (Intel Xeon).", "r²SCAN+rVV10 potentials and edges of a bulk crystal in our DFT code, 2 runs (8 atoms): 5 to 7 s each on 16 vCPUs (AMD EPYC, Intel Xeon).", "HSE06 band edges of a bulk crystal in our DFT code, 2 runs (8 atoms): 9 to 13 s each on 16 vCPUs (AMD EPYC, Intel Xeon).", "r²SCAN+rVV10 relaxation of a slab in our DFT code, 7 runs (48 to 104 atoms): 79 to 465 s each on 16 vCPUs (AMD EPYC, Intel Xeon).", "r²SCAN+rVV10 single point of a slab in our DFT code, 7 runs (48 to 104 atoms): 23 to 193 s each on 16 vCPUs (AMD EPYC)."]}